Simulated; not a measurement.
{"series": "Core-level shifts of the host's atoms around a guest on a site of Zn next to a vacancy of Zn in crystalline InGaZnO₄, with Ga and Zn ordered in rows", "what_changes": "the guest and the charge, and with them at times the shape or the kind of site", "about": "These values are gathered from the members' own records, and the series may have further members that aren't given here. A pair of members is compared in the methods that have both. The methods disagree on it if two put it in opposite orders, each by more than any stated margin, and it's otherwise too close to tell if one is within that margin. Signs are counted likewise. A percentage is null where the mean size is within the margin. Agreement between methods doesn't show that they're right.", "quantities": [{"quantity": "the O 1s shift of any O that is bonded to H, or else of the defect's own O, or else of the one whose bonds it changes most, or if our count of bonds finds none, of the one within 5.5 Å that has the largest initial-state shift, against its own site in the perfect crystal (or, if it's on none, the mean of the sites), in eV", "methods_and_checks": ["Each is a ΔSCF shift in VASP, with a whole core hole, on r²SCAN's structure in a cell of 168 sites, and is positive for a higher binding energy. A small v is a vacancy. This method missed its lab check: r²SCAN's shifts of hosts' atoms were a mean 56% off those measured for the same bonds at surfaces, at interfaces and in films, mostly too large at charged defects and too small at neutral ones, and its shifts of guests were 89% off. That of Si–H in silicon had the wrong sign, and no metal's line was checked."], "members": [{"member": "Al_Zn–v_Zn(-1)", "note": "The O is on or near a site of its own, 1.8 Å from the nearest part of the defect, and has 1 Al at 1.82 Å and 2 Ga at 1.93 to 1.94 Å.", "r²SCAN": -0.34, "HSE06": -0.35, "PBEsol": -0.36}, {"member": "Mg_Zn–v_Zn(-2)", "note": "The O is on or near a site of its own, 2.1 Å from the nearest part of the defect, and has 2 Ga at 1.83 Å and 1 Mg at 2.08 Å.", "r²SCAN": -1.34, "HSE06": -1.37, "PBEsol": -1.31}], "agreement": {"margin": 0.1, "all methods": {"on_each_member's_sign": {"agree": 2, "disagree": 0}, "on_each_pair's_order": {"agree": 1, "disagree": 0}}, "HSE06 against r²SCAN": {"on_each_member's_sign": {"agree": 2, "disagree": 0}, "on_each_pair's_order": {"agree": 1, "disagree": 0}, "mean_difference": -0.02, "mean_absolute_difference_as_percent_of_the_mean_size": 2.4, "mean_absolute_difference_in_changes_between_members_as_percent_of_their_mean_size": 2.0}, "PBEsol against r²SCAN": {"on_each_member's_sign": {"agree": 2, "disagree": 0}, "on_each_pair's_order": {"agree": 1, "disagree": 0}, "mean_difference": 0.005, "mean_absolute_difference_as_percent_of_the_mean_size": 3.0, "mean_absolute_difference_in_changes_between_members_as_percent_of_their_mean_size": 5.0}}}]}